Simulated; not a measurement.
{"formula": "Ra2SrSc2O6", "space_group": "I4/mmm", "property": "band gap", "method": {"name": "HSE06, without phonons or spin–orbit coupling, but for the values that name the coupling", "program": "dft", "known_error": "In our tests on crystals other than halides to which it gave 4 to 6 eV, HSE06 missed 14 measured band gaps by 0.4 eV on average, nearly always too narrow, and 28 edges of absorption by as much, either way."}, "notes": ["The change that spin–orbit coupling makes to the gap is from HSE06 made self-consistent with it.", "Coordinates of k are in the reciprocal axes of the conventional cell.", "The remaining notes are on the crystal's structure and ground state.", "Nearly all the compounds of Ra from which the hull is built are copies of like elements' compounds, so a missing competing phase is likelier than usual."], "values": {"band_gap_eV": 4.03, "gap_type": "direct", "valence_top_at": "zone-boundary point k = (0.5, 0.5, 0)", "conduction_bottom_at": "zone-boundary point k = (0.5, 0.5, 0)", "least_direct_gap_eV": 4.03, "band_gap_with_spin_orbit_eV": 4.03, "least_direct_gap_with_spin_orbit_eV": 4.03}, "structure": {"cell": {"a": 4.144, "c": 21.255}, "sites": [["Ra", "4e", 0, 0, 0.1793], ["Sr", "2a", 0, 0, 0], ["Sc", "4e", 0, 0, 0.4057], ["O", "4e", 0, 0, 0.3125], ["O", "8g", 0, 0.5, 0.0771]], "relaxed_in": "r²SCAN", "starting_structure": "a guess, made by putting other elements into another crystal's structure, with its cell estimated from like compounds, by learned potentials and a fit to DFT's volumes"}, "ground_state": {"method": "r²SCAN", "program": "dft", "energy_above_hull_meV_per_atom": 0, "band_gap_eV": 3.03, "band_gap_with_spin_orbit_eV": 3.03, "magnetic_order": "none"}, "notes_on_the_results": {"notes": ["The valence bands are as high at the zone-boundary point k = (0.5, 0.5, 0.5), to within 0.01 eV."]}, "run_times": {"this_property": ["HSE06 single point with band energies, 2 runs (11 atoms, 25 k-points): 7 s (bands at 3 k-points) and 8 s (bands at 2 k-points) on 16 vCPUs.", "HSE06+SOC single point with band energies (11 atoms, 25 k-points, bands at 2 k-points): 5.3 min on 32 vCPUs (Intel Xeon).", "Together these used 2.9 vCPU-hours."]}}